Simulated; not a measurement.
{"formula": "Na2EuP4O12", "space_group": "P4/nbm", "property": "Bader charges", "method": {"name": "r²SCAN, with Bader's analysis of the density", "program": "our DFT code", "known_error": "In our tests on over 100 crystals, our DFT code's and VASP's mean charges of an element differed by 0.01 e in the median, and by about 0.3 e at most, in perchlorates, where our DFT code's match a calculation with all the electrons."}, "notes": ["A Bader charge is not an oxidation state: in a salt it's usually smaller, and in an alloy it also counts how the atoms share the space.", "Our own script averages the atoms' charges, and gives any maximum of the density on a bond between two like atoms of a non-metal or metalloid to those atoms.", "The remaining notes are on the crystal's structure and ground state.", "r²SCAN can make the volume of a compound of divalent Eu 5% too small.", "r²SCAN puts europium's filled 4f states too high, so the real gap may be much wider than r²SCAN's.", "r²SCAN can choose the wrong magnetic order, or give one to a crystal that really has none."], "caution": "The crystal's structure or ground state is in some doubt; see the notes after the results.", "values": {"mean_charges_e": {"Na": 0.9, "Eu": 1.7, "P": 3.86, "O": -1.58}, "mean_basin_volumes_Å3": {"Na": 8.5, "Eu": 18.0, "P": 2.9, "O": 16.0}}, "structure": {"origin_choice": 2, "cell": {"a": 9.838, "c": 4.995}, "sites": [["Na", "4e", 0, 0, 0], ["Eu", "2a", 0.25, 0.25, 0], ["P", "8l", 0.5373, 0.25, 0.5], ["O", "8m", 0.1401, 0.8599, 0.3684], ["O", "16n", 0.037, 0.1876, 0.2722]], "relaxed_in": "r²SCAN", "starting_structure": "a guess, made by putting other elements into another crystal's structure, and relaxing or resizing it with learned potentials"}, "ground_state": {"method": "r²SCAN", "program": "our DFT code", "energy_above_hull_meV_per_atom": 8, "magnetic_order": "ferromagnetic", "kind_of_order_is_decided_in_this_method": false}, "notes_on_the_results": {"notes": ["The remaining notes are on the crystal's structure and ground state.", "The magnetic order is undecided, since the lowest states are too close to rank with confidence."]}, "run_times": {"this_property": ["Our DFT code, r²SCAN single point with Bader charges (38 atoms, 96 k-points, spin-polarised): 2.2 min on 16 vCPUs (Intel Xeon)."]}}